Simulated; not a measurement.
{"film": "amorphous In–Ga–Zn oxide (In:Ga:Zn = 1:4:1)", "defect": "an added O₂ molecule", "series": "O₂ molecules in amorphous In–Ga–Zn oxide (In:Ga:Zn = 1:4:1), from site to site", "method": "Plane-wave PAW DFT in our DFT code, at the one k-point (¼, ¼, ¼) and at the film's own fixed lattice. r²SCAN found the structures, with the middle of a smooth cutoff at 330 eV in the searches and then at 540 eV. HSE06, DD-PBE0 and HISS are single points at those structures, at 510 eV. DD-PBE0 has 1/ε∞ = 0.294 of exact exchange, by the film's calculated ε∞, and HISS is a double range-separated hybrid. An even number of electrons was relaxed without spin, and then tested for a lower magnetic state in r²SCAN, but not in the hybrids. \"HSE06, relaxed\" is no single point, but has each structure converged again in HSE06. At each charge DFT relaxed starting structures about the site. Where a first round of those gave a form of the wanted sort, with an even number of electrons, a learned potential proposed more. The lowest form of that sort was taken, which needn't be the lowest in the cell. Where hops were searched, it then settled, step by step, into any lower minimum that it reaches with its charge kept, either over less than 0.2 eV or, if that minimum is no hop away, by a way no higher than its lowest hop. The film wasn't annealed about it. The two added O stay bonded: as a molecule at 0, a superoxide at −1 and a peroxide at −2. Unlike other even forms, the molecule was relaxed with spin, as a triplet, and has to keep at least 1.4 of its spin of 2 on its own atoms. Two separate added O may lie lower, and so may the charge −4, as two oxide ions. The first starts lay within about 3.5 Å of the chosen O, and were followed wherever they relaxed to. No dispersion correction was added, which would lower a molecule's energy in the film. Its turning and rattling are treated as harmonic vibrations, which is crude in a wide void. A hop moves the defect by over 1.5 Å, or changes which anions are bonded to each other. It keeps its charge all the way, and in r²SCAN has a barrier back of at least 0.15 eV. Ways on which the charge leaves for a band weren't aimed at, and don't count. A hop may only cross the void that it's in, and leaving that can take several times as much, so the lowest doesn't show how mobile it is. It starts beside its cell's widest void, so the barriers to leaving that are probably higher than those between narrower places. Only the triplet's moves to other voids were aimed at, and at most sites only to those in which the molecule has at least 1.6 of its spin. That shuts out narrow voids, and any where it shares its spin with the film's O. A way counts if it keeps 1.4 at every minimum, though it may have less at a saddle. Splitting, or bonding to the film's O as a singlet, may be easier. A hop's barrier is r²SCAN's highest saddle over the start, with no zero-point energy or correction for images. Where it has several, those within 0.1 eV of that one were tested too, and some lower ones, as where its prefactor is large. Its rate adds the waiting time over any of them that lengthens the wait by a quarter or more in some method. An untested one may still be the slowest. A rate is along that one way, and counts no time in any minimum but the start. A hop's end may fall further. A single hop may be undone, so these aren't the activation energies of diffusion. Climbing-image nudged elastic bands (NEBs) ran towards the likeliest neighbouring minima. A saddle was sought at each hump, and any that converged was relaxed down both sides, until saddles, or NEBs with no hump, joined the two ends, or a few rounds had run. The lowest hops found are given, with each sort of end in turn. Rates are from harmonic transition-state theory with quantum modes and no thermal expansion, times Skodje and Truhlar's tunnelling factor for a parabolic barrier. A prefactor is one saddle's rate divided by exp(−barrier/kT), so it includes the zero-point energy, which the barrier leaves out. Every method's rate has r²SCAN's prefactor, in which any other mode within 15 cm⁻¹ of zero counts as 15. The modes are the whole cell's, at the lower cutoff. Structures and charges are r²SCAN's. A way that was still unjoined after a few rounds of NEBs was dropped, unless those put it under every joined hop, in which case more were run. In, Ga and Zn count as bonded to O, F or N within 2.65, 2.35 and 2.5 Å, and to Cl within 0.35 more. Two anions are bonded within 2.1 Å, or 2.3 with Cl. A metal's count of O leaves out an added O₂. Its bond to O is broken or made if it passes that length by 0.15 Å on both sides.", "film's_making": "The film is modelled by 8 cubic, periodic and stoichiometric cells of 174 atoms, with no surface and no hydrogen of their own. A learned potential cooled each from a melt, at 10 K/ps from 1,900 to 700 K, at no pressure. r²SCAN relaxed the cells to zero pressure, though a cube keeps a shear stress of about 1 GPa, and aged them: it put a vacancy (neutral, and +2) or a proton at each O, or a hydride beside each metal atom, relaxed, undid that and relaxed again, and kept any form that was over 0.04 eV lower with no O–O or metal–metal bond. A wider search can still find lower ones. A sputtered or ALD film isn't made so, and its structure may differ.", "known_errors": "At 14 sites of seven such defects in two compositions, r²SCAN's search was repeated with about twice the starts and paths. Two, of F and Cl in an O's place, found lower starts and hadn't ended. Of the others' 14 lowest barriers, eight stayed within 0.05 eV, and six fell, by 3 to 23%, so a lower hop is often missed. Converged again in cells four times as large, in r²SCAN at the lower cutoff, 13 barriers moved by 0.06 eV (root mean square; 4% of their mean), and one of them by about 20%. Another, which moves 26 atoms, didn't converge there. At the same structures, 94 r²SCAN barriers, none of them O₂'s, differed in VASP by 0.05 eV (root mean square; 4% of their mean), and the oxide ion's by 9%. Against the RPA at the same structures, 131 barriers of F, Cl, N₂ and the oxide ion differed by 8% in r²SCAN, 4% in HSE06, 5% in DD-PBE0 and 14% in HISS (root mean squares, over their mean of 1.3 eV). These defects' prefactors weren't tested, and nor was the harmonic approximation.", "lab_check": "We know of no measured barrier or rate that is surely this defect's, so these values are unchecked.", "cell": {"atoms": "In12 Ga48 Zn12 O102", "side_Å": 12.86, "film's_density_g/cm³": 5.53}, "site": "cell 5, site 155, an O that was chosen beside its cell's widest void", "charges": [{"charge": "0", "start": {"it_is": "a triplet O₂ molecule", "bonds": ["O–O at 1.212 Å"], "its_anions": [{"atom": "O", "its_metals_(and_how_many_O_each_has)": "none", "Bader_charge_e": -0.03, "spin": 0.94}, {"atom": "O", "its_metals_(and_how_many_O_each_has)": "In at 2.50 Å (5 O)", "Bader_charge_e": -0.14, "spin": 0.81}]}, "other_charges'_lowest_forms,_with_electrons_at_the_conduction_edge": {"−1": {"away_Å": 0.4, "over_this_start,_with_that_move_but_no_barrier_eV": {"r²SCAN": -0.73, "HSE06": -1.01, "DD-PBE0": -1.49, "HISS": -1.45, "HSE06, relaxed": -1.03}}, "−2": {"away_Å": 2.3, "over_this_start,_with_that_move_but_no_barrier_eV": {"r²SCAN": -1.26, "HSE06": -1.81, "DD-PBE0": -2.81, "HISS": -2.79, "HSE06, relaxed": -1.89}}}, "search": "12 relaxations at neighbouring places, 15 NEBs and 10 saddles, some of which may be the same", "hops": "None with a converged saddle, and its charge and spin kept all the way, was found within about 3.5 eV, which doesn't show that there is none.", "notes": ["In r²SCAN, HSE06, DD-PBE0, HISS and relaxed HSE06, another charge's lowest form lies under this one, so it may sooner change its charge in a film that has free electrons. Doing so in place may take more."]}], "note_on_the_runs": "A run of rough relaxations has up to four, with the time of all and the steps of the longest.", "run_times": ["rough r²SCAN relaxations of a search, in our DFT code, 3 runs (176 atoms): 1,290 to 2,852 s each on 8 vCPUs (Intel Xeon).", "rough r²SCAN bands, with their saddles and descents, in our DFT code, 15 runs (176 atoms): 281 to 12,560 s each on 8 vCPUs (AMD EPYC, Intel Xeon)."]}